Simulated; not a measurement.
{"material": "P6₃/mcm Hf₅Al₃N(10-10) on Fd-3m CoCr₂O₄(110)", "family": "metals on semiconductors and insulators", "design": {"substrate": "CoCr2O4", "film": "Hf5Al3N", "fit": 1}, "method": "One abrupt interface between two stoichiometric slabs in vacuum, at 0 K, with the film strained to the substrate. Indices are on the axes of each space group's standard setting. Each crystal was relaxed beforehand in r²SCAN+rVV10 in VASP. The learned potential PET-MAD ranked its faces and endings, and with D3 chose the arrangement, and but for magnetic metals and some other magnets set the film's thinning and inner displacements and each slab's far face, which DFT holds as they are. r²SCAN+rVV10 in our DFT code (PAW, 480 eV, dipole correction) relaxed up to 6 Å on each side of the interface, and the same atoms of each slab alone, for up to three pairs of endings. The values are those of the pair with the highest work of separation less the cost of its two cuts, which is the potential's less what the bare slabs gain in DFT. Band edges are those of the unstrained bulk crystals in HSE06, plus any spin–orbit shift from r²SCAN in VASP, lined up by the atoms' potentials in each slab's middle, and followed to the interface along any field there.", "check_against_measurements": {"summary": "The barriers were compared with published measurements on 249 pairs, whatever face was measured and with a pair's two barriers related by its measured gap, and were 0.45 eV off for electrons and 0.53 for holes (root mean square), with the largest misses on wide gaps. Their differences between two substrates under one metal beat predicting none, though for electrons only narrowly without the gaps of over 5 eV, but those between two metals on one substrate didn't: they were 0.44 eV off against 0.38, though 70% of those measured at 0.2 eV or more had the right sign. The works were compared with those of 62 pairs, mostly from liquid drops on ceramics or glass and then raised by 28% (the median by which the solid metals' calculated surface energies exceed their liquids' measured surface tensions), and were 0.76 J/m² too high on average, most of all on nitrides, SiC and diamond, and their differences were worse than predicting none (1.04 against 0.54 J/m²). The dipole is unchecked. Where two metals' barriers were calculated to differ by 0.65 eV or more, the measured difference was typically a third of that, so a ranking of metals is the calculation's, and may not hold in real contacts. The 25 electron barriers that were calculated at 0.6 eV or less, with 1.5 eV or more for holes, were 0.5 eV too low on average. About a fifth of the library was added after this comparison: most of its magnets, ordered alloys and semimetals, every crystal of over 24 atoms, and those with Pr, Nd or a noble gas. Eleven electron barriers with those metals, seven of them Cr's, were then 0.77 eV off, or 0.43 without Cr on BN, which was 2.2 eV too low. Three more were stopped unfinished.", "properties": {"electron barrier": {"bar": "missed, with an error in a change of substrate of 0.63 eV, against a bar of 0.40 and 1.31 for predicting no change", "least_change_taken_as_resolved": "0.65 eV"}, "hole barrier": {"bar": "missed, with an error in a change of substrate of 0.80 eV, against a bar of 0.40 and 1.71 for predicting no change", "least_change_taken_as_resolved": "0.8 eV"}}, "failed": {"a barrier's change between two metals on one substrate": "an error of 0.44 eV, against a bar of 0.40 and 0.38 for predicting no change", "work of separation": "an error in a change of 1.04 J/m², against a bar of 0.45 and 0.54 for predicting no change"}}, "known_limit": "Against measurements of liquid metals on crystals with a gap, this method's works of separation did worse than predicting no change. They are those of ideal, clean faces, and can be many times the measured ones, above all on diamond, SiC and nitrides. Our DFT code often warns that a k-mesh, which is shifted off Γ, lacks the crystal's symmetry. For 107 bulk crystals with that warning, the HSE06 gaps were within 0.1 eV of VASP's. Its effect on the slabs is untested.", "warnings": ["HSE06 can miss a magnet's gap by over 1 eV. It makes those of iron(III)'s and chromium(III)'s oxides too wide, and those of manganese(II)'s compounds too narrow.", "Nothing tests how far the two crystals would react in time, or whether this interface could be grown. Other faces, endings or oxygen contents can give very different values."], "caution": "Some of these results are doubtful; see the notes after them.", "substrate": {"formula": "CoCr2O4", "space_group": "Fd-3m", "lattice_lengths_A": [8.302, 8.302, 8.302], "face": "(110)", "cells_in_the_ending": 1, "outer_planes_before_relaxing": "CrO₂, Co₂Cr₂O₄ at 1.6 Å, Cr₂O₄ at 3.1 Å (the cut goes through a plane of Cr₂O₄, and leaves it partly filled, with CrO₂)", "on_the_relaxed_bare_face": "each element's outermost atom lies at a depth of 0.0 Å for O, 0.2 Å for Cr and 1.4 Å for Co", "hse06_gap_eV": 3.85, "r2scan_rvv10_gap_without_spin_orbit_coupling_eV": 1.65, "spin_orbit_coupling_included": false, "bare_ionisation_energy_eV": 6.66, "bare_electron_affinity_eV": 2.81}, "film": {"formula": "Hf5Al3N", "space_group": "P6_3/mcm", "lattice_lengths_A": [8.031, 8.031, 5.629], "face": "(10-10)", "cells_in_the_ending": 1, "outer_planes_before_relaxing": "Al₂, Hf₂ at 0.5 Å, Hf₂ at 1.2 Å, Hf₂Al₂N₂ at 2.8 Å", "on_the_relaxed_bare_face": "each element's outermost atom lies at a depth of 0.0 Å for Al, 0.6 Å for Hf and 2.8 Å for N", "note": "The lattice lengths are the unstrained crystal's, and the bare levels the strained film's.", "bare_work_function_eV": 4.74}, "fit": "1 cell of Hf₅Al₃N(10-10) on 1 of CoCr₂O₄(110), with [0001] along [1-10], in 48.7 Å² and 134 atoms; the film is strained by +4.3% and +3.4% in the plane and −2.1% along its normal", "values": {"electron_barrier_eV": 1.41, "hole_barrier_eV": 2.45, "work_of_separation_J_per_m2": 3.35, "shortest_distance_across_A": 2.15, "interface_dipole_eV": 0.52}, "standard_errors": {}, "definitions": {"electron_barrier_eV": "The substrate's conduction edge less the Fermi level.", "hole_barrier_eV": "The Fermi level less the substrate's valence edge.", "work_of_separation_J_per_m2": "The energy to part the interface into two relaxed slabs, with the film still strained.", "shortest_distance_across_A": "The shortest distance between an atom of the substrate and one of the film.", "interface_dipole_eV": "How far joining raises the film's levels against the substrate's, from where a common vacuum level puts them."}, "search": ["the learned potential PET-MAD, with D3's dispersion, relaxed 32 placings, and has a work of separation of 3.23 J/m² for this one", "CoCr₂O₄ ends, before relaxing and in one cell of its face, in CrO₂, Co₂Cr₂O₄ at 1.6 Å, Cr₂O₄ at 3.1 Å (the cut goes through a plane of Cr₂O₄, and leaves it partly filled, with CrO₂)", "Hf₅Al₃N ends, before relaxing and in one cell of its face, in Al₂, Hf₂ at 0.5 Å, Hf₂ at 1.2 Å, Hf₂Al₂N₂ at 2.8 Å", "the potential has no spin, and was given Zn in place of Co and Ga in place of Cr"], "other_endings": [], "bonding": "shortest distance across 2.15 Å (Hf–O, the film's atom first); contacts within 1.17 times their covalent radii and 0.7 Å of both atoms' shortest: Hf–O 16.4 per nm² at 2.15–2.39 Å, Al–Co 2.1 per nm² at 2.42 Å, Al–Cr 8.2 per nm² at 2.68–2.83 Å, Hf–Cr 2.1 per nm² at 2.69 Å", "magnetism": ["bulk CoCr₂O₄ is ferrimagnetic, with 2.6 µB on Co (opposed) and 2.8 µB on Cr and 3.0 µB for each formula unit, which came lowest from 7 collinear starts in VASP's r²SCAN before it was relaxed, by 5 meV for each magnetic atom; longer and non-collinear orders weren't tried, and the real crystal's may differ", "in our DFT code's spheres, which differ from VASP's, its magnetic atoms nearest the interface have 2.4 to 2.6 µB on Cr, against 2.1 to 2.3 µB on Cr at the bare face; inside the slab they have 2.4 µB on Cr and 2.4 µB on Co", "with spins started as in the bulk, the joined cell has 42.8 µB, and its parts 42.0"], "moments_of_the_structures_atoms_bohr_magnetons": [-0.11, 2.1, 0.07, -2.37, -2.25, 2.28, 2.28, -0.05, -0.04, -0.05, -0.04, -0.06, -0.01, 2.33, 2.37, -0.01, -0.05, -2.36, -2.37, 2.38, 2.38, -0.04, -0.03, -0.04, -0.03, -0.03, -0.03, 2.41, 2.4, -0.03, -0.03, -2.38, -2.38, 2.41, 2.41, -0.03, -0.03, -0.03, -0.03, -0.03, -0.03, 2.41, 2.41, -0.03, -0.03, -2.38, -2.38, 2.41, 2.41, -0.03, -0.03, -0.03, -0.03, -0.03, -0.03, 2.41, 2.41, -0.03, -0.03, -2.38, -2.38, 2.41, 2.41, -0.03, -0.03, -0.03, -0.03, -0.03, -0.03, 2.42, 2.37, -0.03, -0.03, -2.37, -2.38, 2.4, 2.39, -0.05, -0.03, -0.05, -0.03, -0.02, -0.02, 2.33, 2.43, -0.02, -0.04, -2.09, -1.99, 2.35, 2.37, -0.03, -0.04, -0.02, -0.03, 0.0, 2.59, -0.03, -0.0, 0.0, 0.0, 0.0, 0.01, -0.02, 0.01, -0.01, -0.0, 0.0, 0.0, 0.0, 0.0, -0.0, -0.01, -0.02, -0.0, 0.0, 0.0, 0.0, -0.03, -0.03, -0.01, -0.01, -0.0, -0.01, 0.0, 0.01, 0.01, 0.01, -0.04, -0.0, -0.02, -0.02, 0.01, -0.04], "structure": {"cell_A": [[5.871, 0.0, 0.0], [0.0, 8.302, 0.0], [0.0, 0.0, 48.0]], "symbols": "O Cr O Co Co Cr Cr O O O O O O Cr Cr O O Co Co Cr Cr O O O O O O Cr Cr O O Co Co Cr Cr O O O O O O Cr Cr O O Co Co Cr Cr O O O O O O Cr Cr O O Co Co Cr Cr O O O O O O Cr Cr O O Co Co Cr Cr O O O O O O Cr Cr O O Co Co Cr Cr O O O O O Cr O Al Al Hf Hf Hf Hf Hf Hf Al Al N N Hf Hf Hf Hf Al Al Al Al Hf Hf Hf Hf Hf Hf Al Al N N Hf Hf Hf Hf Al Al", "substrate_atoms": 98, "positions_from_the_learned_potential_A": [[2.95, 0.71, 6.97], [2.94, 7.32, 7.39], [2.94, 5.43, 7.35], [2.94, 2.01, 8.37], [5.87, 8.1, 8.98], [1.6, 5.07, 8.76], [4.27, 5.06, 8.76], [4.33, 7.07, 8.73], [4.45, 3.24, 8.68], [1.55, 7.08, 8.72], [1.42, 3.24, 8.68], [2.93, 5.31, 10.13], [0.0, 5.11, 9.87], [0.0, 3.06, 9.95], [2.93, 7.27, 10.21], [2.94, 0.91, 10.25], [0.0, 1.13, 10.26], [5.87, 6.18, 11.58], [2.94, 4.06, 11.65], [4.39, 1.07, 11.6], [1.48, 1.07, 11.6], [1.31, 3.02, 11.58], [1.57, 7.36, 11.62], [4.56, 3.02, 11.58], [4.3, 7.36, 11.62], [0.0, 1.13, 12.94], [2.94, 0.95, 12.94], [2.94, 7.26, 13.06], [0.0, 3.11, 13.06], [0.0, 5.1, 13.19], [2.94, 5.28, 13.19], [2.94, 2.08, 14.53], [0.0, 0.0, 14.53], [1.47, 5.19, 14.53], [4.4, 5.19, 14.53], [4.27, 7.17, 14.53], [4.53, 3.2, 14.53], [1.6, 7.17, 14.53], [1.34, 3.2, 14.53], [2.94, 5.28, 15.87], [0.0, 5.1, 15.87], [0.0, 3.11, 16.0], [2.94, 7.26, 16.0], [2.94, 0.95, 16.13], [0.0, 1.13, 16.13], [0.0, 6.23, 17.47], [2.94, 4.15, 17.47], [4.4, 1.04, 17.47], [1.47, 1.04, 17.47], [1.34, 3.02, 17.47], [1.6, 7.36, 17.47], [4.53, 3.02, 17.47], [4.27, 7.36, 17.47], [0.0, 1.13, 18.81], [2.94, 0.95, 18.81], [2.94, 7.26, 18.94], [0.0, 3.11, 18.94], [0.0, 5.1, 19.06], [2.94, 5.28, 19.06], [2.94, 2.08, 20.4], [0.0, 0.0, 20.4], [1.47, 5.19, 20.4], [4.4, 5.19, 20.4], [4.27, 7.17, 20.4], [4.53, 3.2, 20.4], [1.6, 7.17, 20.4], [1.34, 3.2, 20.4], [2.94, 5.28, 21.74], [0.0, 5.1, 21.74], [0.0, 3.11, 21.87], [2.94, 7.26, 21.87], [2.94, 0.95, 22.0], [0.0, 1.13, 22.0], [5.87, 6.19, 23.34], [2.95, 4.1, 23.28], [4.42, 1.04, 23.31], [1.46, 1.04, 23.31], [1.32, 3.03, 23.43], [1.59, 7.34, 23.31], [4.56, 3.02, 23.42], [4.29, 7.34, 23.31], [0.01, 1.12, 24.7], [2.93, 0.92, 24.62], [2.94, 7.22, 24.68], [0.02, 3.05, 24.95], [5.8, 5.08, 25.1], [2.94, 5.22, 24.98], [2.97, 2.16, 26.03], [5.85, 0.11, 26.38], [1.46, 5.19, 26.22], [4.32, 5.24, 26.35], [4.22, 7.29, 26.12], [4.61, 3.16, 26.44], [1.58, 7.14, 26.11], [1.45, 3.26, 26.44], [1.17, 5.17, 28.14], [2.82, 7.66, 27.45], [3.07, 1.56, 28.08], [3.23, 1.44, 41.03], [0.3, 4.82, 41.03], [4.71, 7.29, 40.39], [1.77, 7.27, 40.38], [0.3, 2.24, 39.69], [3.24, 4.01, 39.69], [3.24, 1.23, 38.22], [0.31, 5.02, 38.22], [3.26, 6.38, 38.16], [0.3, 8.17, 38.16], [4.71, 3.13, 38.18], [1.77, 3.13, 38.18], [3.25, 4.0, 36.63], [0.31, 2.26, 36.63], [4.71, 7.28, 35.93], [1.78, 7.28, 35.94], [0.32, 4.83, 35.42], [3.24, 1.43, 35.42], [3.24, 5.58, 34.16], [0.31, 0.68, 34.16], [4.71, 3.13, 33.66], [1.78, 3.13, 33.64], [0.32, 6.35, 32.92], [3.24, 8.2, 32.95], [3.34, 5.4, 31.43], [0.3, 0.82, 31.38], [3.27, 2.38, 31.29], [0.23, 3.86, 31.23], [4.74, 7.26, 31.44], [1.81, 7.25, 31.43], [3.29, 8.22, 29.95], [0.53, 6.3, 29.83], [4.61, 2.91, 28.59], [1.7, 3.15, 28.75], [0.31, 0.59, 28.72], [3.41, 5.49, 28.75]], "relaxed_positions_A": [[2.95, 0.71, 6.97], [2.94, 7.32, 7.39], [2.94, 5.43, 7.35], [2.94, 2.01, 8.37], [5.87, 8.1, 8.98], [1.6, 5.07, 8.76], [4.27, 5.06, 8.76], [4.33, 7.07, 8.73], [4.45, 3.24, 8.68], [1.55, 7.08, 8.72], [1.42, 3.24, 8.68], [2.93, 5.31, 10.13], [0.0, 5.11, 9.87], [0.0, 3.06, 9.95], [2.93, 7.27, 10.21], [2.94, 0.91, 10.25], [0.0, 1.13, 10.26], [5.87, 6.18, 11.58], [2.94, 4.06, 11.65], [4.39, 1.07, 11.6], [1.48, 1.07, 11.6], [1.31, 3.02, 11.58], [1.57, 7.36, 11.62], [4.56, 3.02, 11.58], [4.3, 7.36, 11.62], [0.0, 1.13, 12.94], [2.94, 0.95, 12.94], [2.94, 7.26, 13.06], [0.0, 3.11, 13.06], [0.0, 5.1, 13.19], [2.94, 5.28, 13.19], [2.94, 2.08, 14.53], [0.0, 0.0, 14.53], [1.47, 5.19, 14.53], [4.4, 5.19, 14.53], [4.27, 7.17, 14.53], [4.53, 3.2, 14.53], [1.6, 7.17, 14.53], [1.34, 3.2, 14.53], [2.94, 5.28, 15.87], [0.0, 5.1, 15.87], [0.0, 3.11, 16.0], [2.94, 7.26, 16.0], [2.94, 0.95, 16.13], [0.0, 1.13, 16.13], [0.0, 6.23, 17.47], [2.94, 4.15, 17.47], [4.4, 1.04, 17.47], [1.47, 1.04, 17.47], [1.34, 3.02, 17.47], [1.6, 7.36, 17.47], [4.53, 3.02, 17.47], [4.27, 7.36, 17.47], [0.0, 1.13, 18.81], [2.94, 0.95, 18.81], [2.94, 7.26, 18.94], [0.0, 3.11, 18.94], [0.0, 5.1, 19.06], [2.94, 5.28, 19.06], [2.94, 2.08, 20.4], [0.0, 0.0, 20.4], [1.47, 5.19, 20.4], [4.4, 5.19, 20.4], [4.27, 7.17, 20.4], [4.53, 3.2, 20.4], [1.6, 7.17, 20.4], [1.34, 3.2, 20.4], [2.94, 5.28, 21.74], [0.0, 5.1, 21.74], [0.0, 3.11, 21.87], [2.94, 7.26, 21.87], [2.94, 0.95, 22.0], [0.0, 1.13, 22.0], [5.87, 6.19, 23.37], [2.94, 4.12, 23.34], [4.42, 1.03, 23.33], [1.45, 1.03, 23.32], [1.33, 3.02, 23.38], [1.58, 7.34, 23.27], [4.56, 3.02, 23.39], [4.29, 7.34, 23.3], [-0.0, 1.13, 24.68], [2.92, 0.89, 24.61], [2.92, 7.2, 24.71], [0.03, 3.1, 24.92], [5.9, 5.08, 24.99], [2.97, 5.24, 24.98], [3.04, 2.1, 26.04], [5.74, -0.1, 26.2], [1.52, 5.2, 26.3], [4.41, 5.25, 26.29], [4.14, 7.21, 26.2], [4.54, 3.3, 26.39], [1.48, 7.13, 26.02], [1.45, 3.25, 26.36], [0.09, 5.02, 27.81], [2.4, 8.27, 27.23], [3.12, 1.63, 28.07], [3.08, 1.57, 40.85], [0.15, 4.96, 40.85], [4.56, 7.42, 40.21], [1.62, 7.41, 40.2], [0.15, 2.38, 39.51], [3.09, 4.15, 39.5], [3.09, 1.37, 38.04], [0.17, 5.16, 38.04], [3.11, 6.52, 37.98], [0.15, 8.31, 37.98], [4.56, 3.26, 38.0], [1.63, 3.26, 38.0], [3.1, 4.13, 36.45], [0.16, 2.39, 36.45], [4.56, 7.42, 35.75], [1.63, 7.42, 35.76], [0.17, 4.97, 35.24], [3.09, 1.56, 35.24], [3.09, 5.71, 33.98], [0.16, 0.82, 33.98], [4.56, 3.27, 33.47], [1.63, 3.26, 33.46], [0.16, 6.48, 32.7], [3.1, 8.33, 32.78], [3.09, 5.55, 31.18], [0.19, 0.92, 31.18], [3.07, 2.54, 31.15], [0.15, 3.99, 31.1], [4.58, 7.38, 31.23], [1.65, 7.39, 31.19], [3.17, 8.41, 29.8], [0.18, 6.38, 29.54], [4.54, 3.28, 28.54], [1.56, 3.27, 28.51], [0.11, 0.74, 28.46], [3.03, 5.83, 28.52]], "largest_force_eV_per_A": 0.306}, "notes_on_the_results": {"warnings": ["Alone, the slab of CoCr₂O₄ has states deep in its gap, as a face that isn't fully reconstructed does. Its bare levels, the dipole and the work may therefore be far from a real surface's, and so may the line-up where the crystals hardly bond.", "The joined cell has rearranged, moving an atom of O in CoCr₂O₄ by 2.9 Å, and another search could end elsewhere.", "Relaxation hadn't settled in the joined cell (0.31 eV/Å)."]}, "run_times": ["structure search with the learned potential PET-MAD and D3 (134 atoms): 417 s on 16 vCPUs (AMD EPYC).", "r²SCAN+rVV10 potentials and edges of a bulk crystal in our DFT code (14 atoms): 11 s on 16 vCPUs (AMD EPYC).", "HSE06 band edges of a bulk crystal in our DFT code (14 atoms): 33 s on 16 vCPUs (AMD EPYC).", "r²SCAN+rVV10 relaxation of a slab in our DFT code, 5 runs (36 to 134 atoms): 90 to 4,269 s each on 16 vCPUs (Intel Xeon).", "r²SCAN+rVV10 single point of a slab in our DFT code (134 atoms): 1,501 s on 60 vCPUs (Intel Xeon).", "r²SCAN+rVV10 single point of a slab in our DFT code, 2 runs (36 to 98 atoms): 59 to 783 s each on 16 vCPUs (Intel Xeon)."]}